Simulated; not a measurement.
{"material": "P-6m2 NbN(10-10) on C2/m Ga₂O₃(100)", "family": "metals on semiconductors and insulators", "design": {"substrate": "Ga2O3", "film": "NbN P-6m2", "fit": 1}, "method": "One abrupt interface between two stoichiometric slabs in vacuum, at 0 K, with the film strained to the substrate. Indices are on the axes of each space group's standard setting. Each crystal was relaxed beforehand in r²SCAN+rVV10 in VASP. The learned potential PET-MAD ranked its faces and endings, and with D3 chose the arrangement, and but for magnetic metals and some other magnets set the film's thinning and inner displacements and each slab's far face, which DFT holds as they are. r²SCAN+rVV10 in our DFT code (PAW, 480 eV, dipole correction) relaxed up to 6 Å on each side of the interface, and the same atoms of each slab alone, for up to three pairs of endings. The values are those of the pair with the highest work of separation less the cost of its two cuts, which is the potential's less what the bare slabs gain in DFT. Band edges are those of the unstrained bulk crystals in HSE06, plus any spin–orbit shift from r²SCAN in VASP, lined up by the atoms' potentials in each slab's middle, and followed to the interface along any field there.", "check_against_measurements": {"summary": "The barriers were compared with published measurements on 249 pairs, whatever face was measured and with a pair's two barriers related by its measured gap, and were 0.45 eV off for electrons and 0.53 for holes (root mean square), with the largest misses on wide gaps. Their differences between two substrates under one metal beat predicting none, though for electrons only narrowly without the gaps of over 5 eV, but those between two metals on one substrate didn't: they were 0.44 eV off against 0.38, though 70% of those measured at 0.2 eV or more had the right sign. The works were compared with those of 62 pairs, mostly from liquid drops on ceramics or glass and then raised by 28% (the median by which the solid metals' calculated surface energies exceed their liquids' measured surface tensions), and were 0.76 J/m² too high on average, most of all on nitrides, SiC and diamond, and their differences were worse than predicting none (1.04 against 0.54 J/m²). The dipole is unchecked. Where two metals' barriers were calculated to differ by 0.65 eV or more, the measured difference was typically a third of that, so a ranking of metals is the calculation's, and may not hold in real contacts. The 25 electron barriers that were calculated at 0.6 eV or less, with 1.5 eV or more for holes, were 0.5 eV too low on average. About a fifth of the library was added after this comparison: most of its magnets, ordered alloys and semimetals, every crystal of over 24 atoms, and those with Pr, Nd or a noble gas. Eleven electron barriers with those metals, seven of them Cr's, were then 0.77 eV off, or 0.43 without Cr on BN, which was 2.2 eV too low. Three more were stopped unfinished.", "properties": {"electron barrier": {"bar": "missed, with an error in a change of substrate of 0.63 eV, against a bar of 0.40 and 1.31 for predicting no change", "least_change_taken_as_resolved": "0.65 eV"}, "hole barrier": {"bar": "missed, with an error in a change of substrate of 0.80 eV, against a bar of 0.40 and 1.71 for predicting no change", "least_change_taken_as_resolved": "0.8 eV"}}, "failed": {"a barrier's change between two metals on one substrate": "an error of 0.44 eV, against a bar of 0.40 and 0.38 for predicting no change", "work of separation": "an error in a change of 1.04 J/m², against a bar of 0.45 and 0.54 for predicting no change"}}, "warnings": ["Nothing tests how far the two crystals would react in time, or whether this interface could be grown. Other faces, endings or oxygen contents can give very different values."], "caution": "Some of these results are doubtful; see the notes after them.", "substrate": {"formula": "Ga2O3", "space_group": "C2/m", "lattice_lengths_A": [12.235, 3.04, 5.807], "face": "(100)", "cells_in_the_ending": 1, "outer_planes_before_relaxing": "GaO₂, Ga at 1.0 Å, O₂ at 2.1 Å", "on_the_relaxed_bare_face": "each element's outermost atom lies at a depth of 0.0 Å for O and 0.3 Å for Ga", "hse06_gap_eV": 4.17, "r2scan_rvv10_gap_without_spin_orbit_coupling_eV": 2.97, "spin_orbit_coupling_included": true, "bare_ionisation_energy_eV": 8.14, "bare_electron_affinity_eV": 3.97}, "film": {"formula": "NbN", "space_group": "P-6m2", "lattice_lengths_A": [2.948, 2.948, 2.873], "face": "(10-10)", "cells_in_the_ending": 1, "outer_planes_before_relaxing": "N, Nb at 0.9 Å, N at 2.6 Å", "on_the_relaxed_bare_face": "each element's outermost atom lies at a depth of 0.0 Å for N and 0.6 Å for Nb", "note": "The lattice lengths are the unstrained crystal's, and the bare levels the strained film's.", "bare_work_function_eV": 5.44}, "fit": "2 cells of NbN(10-10) on 1 of Ga₂O₃(100), with [1-210] along [010], in 17.7 Å² and 60 atoms; the film is strained by +3.1% and +1.1% in the plane and −1.1% along its normal", "values": {"electron_barrier_eV": 0.98, "hole_barrier_eV": 3.19, "work_of_separation_J_per_m2": 2.27, "shortest_distance_across_A": 1.96, "interface_dipole_eV": 0.49}, "standard_errors": {}, "definitions": {"electron_barrier_eV": "The substrate's conduction edge less the Fermi level.", "hole_barrier_eV": "The Fermi level less the substrate's valence edge.", "work_of_separation_J_per_m2": "The energy to part the interface into two relaxed slabs, with the film still strained.", "shortest_distance_across_A": "The shortest distance between an atom of the substrate and one of the film.", "interface_dipole_eV": "How far joining raises the film's levels against the substrate's, from where a common vacuum level puts them."}, "search": ["the learned potential PET-MAD, with D3's dispersion, relaxed 32 placings, and has a work of separation of 2.17 J/m² for this one", "Ga₂O₃ ends, before relaxing and in one cell of its face, in GaO₂, Ga at 1.0 Å, O₂ at 2.1 Å", "NbN ends, before relaxing and in one cell of its face, in N, Nb at 0.9 Å, N at 2.6 Å"], "other_endings": [], "bonding": "shortest distance across 1.96 Å (N–Ga, the film's atom first); contacts within 1.17 times their covalent radii and 0.7 Å of both atoms' shortest: N–Ga 5.7 per nm² at 1.96 Å, Nb–O 11.3 per nm² at 2.34–2.35 Å", "structure": {"cell_A": [[3.04, 0.0, 0.0], [0.0, 5.807, 0.0], [0.0, 0.0, 48.0]], "symbols": "O O Ga Ga O O Ga Ga O O O O Ga Ga O O Ga Ga O O O O Ga Ga O O Ga Ga O O O O Ga Ga O O Ga Ga O O Nb N Nb N Nb N Nb N Nb N Nb N Nb N Nb N Nb N Nb N", "substrate_atoms": 40, "positions_from_the_learned_potential_A": [[1.52, 1.22, 6.85], [1.52, 4.52, 6.87], [3.04, 5.78, 7.12], [1.52, 2.87, 7.72], [3.04, 2.85, 8.79], [3.04, 5.8, 9.01], [1.52, 5.77, 10.03], [3.04, 2.96, 10.74], [1.52, 4.15, 10.87], [1.52, 1.57, 10.94], [0.0, 2.75, 12.76], [3.04, 0.14, 12.85], [1.52, 1.35, 12.93], [0.0, 4.34, 13.73], [1.52, 4.3, 14.77], [1.52, 1.48, 14.86], [0.0, 1.44, 15.9], [1.52, 4.43, 16.7], [0.0, 5.64, 16.78], [0.0, 3.03, 16.87], [1.52, 4.21, 18.7], [1.52, 1.6, 18.79], [0.0, 2.81, 18.87], [1.52, 5.8, 19.68], [0.0, 5.76, 20.71], [0.0, 2.94, 20.8], [1.52, 2.9, 21.84], [3.04, 0.08, 22.64], [1.52, 1.29, 22.72], [1.52, 4.49, 22.81], [0.0, 5.66, 24.65], [0.0, 3.06, 24.73], [1.52, 4.27, 24.79], [0.0, 1.45, 25.57], [1.52, 1.43, 26.63], [1.52, 4.38, 26.74], [0.0, 4.36, 27.77], [1.52, 1.45, 28.52], [3.04, 2.77, 28.69], [0.0, 0.14, 28.71], [3.04, 2.91, 41.15], [1.52, 4.36, 40.39], [1.52, 2.91, 38.69], [3.04, 4.36, 37.84], [3.04, 2.91, 36.16], [1.52, 4.36, 35.32], [1.52, 2.9, 33.62], [0.0, 4.36, 32.81], [3.04, 2.94, 31.03], [1.52, 4.36, 30.47], [3.04, 0.01, 41.15], [1.52, 1.45, 40.39], [1.52, 0.0, 38.69], [3.04, 1.46, 37.84], [3.04, 0.0, 36.16], [1.52, 1.46, 35.32], [1.52, 0.01, 33.62], [0.0, 1.46, 32.8], [3.04, 5.78, 31.03], [1.52, 1.46, 30.49]], "relaxed_positions_A": [[1.52, 1.22, 6.85], [1.52, 4.52, 6.87], [3.04, 5.78, 7.12], [1.52, 2.87, 7.72], [3.04, 2.85, 8.79], [3.04, 5.8, 9.01], [1.52, 5.77, 10.03], [3.04, 2.96, 10.74], [1.52, 4.15, 10.87], [1.52, 1.57, 10.94], [0.0, 2.75, 12.76], [3.04, 0.14, 12.85], [1.52, 1.35, 12.93], [0.0, 4.34, 13.73], [1.52, 4.3, 14.77], [1.52, 1.48, 14.86], [0.0, 1.44, 15.9], [1.52, 4.43, 16.7], [0.0, 5.64, 16.78], [0.0, 3.03, 16.87], [1.52, 4.21, 18.7], [1.52, 1.6, 18.79], [0.0, 2.81, 18.87], [1.52, 5.8, 19.68], [0.0, 5.76, 20.71], [0.0, 2.94, 20.8], [1.52, 2.9, 21.84], [3.04, 0.08, 22.64], [1.52, 1.29, 22.72], [1.52, 4.49, 22.81], [-0.0, 5.67, 24.64], [-0.0, 3.06, 24.71], [1.52, 4.26, 24.81], [-0.0, 1.46, 25.59], [1.52, 1.43, 26.62], [1.52, 4.38, 26.73], [0.0, 4.36, 27.77], [1.52, 1.45, 28.53], [3.04, 2.77, 28.69], [0.0, 0.14, 28.7], [3.04, 2.91, 41.14], [1.52, 4.36, 40.38], [1.52, 2.91, 38.68], [3.04, 4.36, 37.83], [3.04, 2.91, 36.15], [1.52, 4.36, 35.31], [1.52, 2.91, 33.63], [0.0, 4.36, 32.81], [3.04, 2.94, 31.04], [1.52, 4.36, 30.53], [3.04, 0.01, 41.14], [1.52, 1.46, 40.38], [1.52, 0.0, 38.68], [3.04, 1.46, 37.83], [3.04, 0.0, 36.15], [1.52, 1.46, 35.31], [1.52, 0.0, 33.63], [0.0, 1.46, 32.8], [3.04, 5.78, 31.04], [1.52, 1.46, 30.5]], "largest_force_eV_per_A": 0.016}, "notes_on_the_results": {"known_limit": "Against measurements of liquid metals on crystals with a gap, this method's works of separation did worse than predicting no change. They are those of ideal, clean faces, and can be many times the measured ones, above all on diamond, SiC and nitrides. Our DFT code often warns that a k-mesh, which is shifted off Γ, lacks the crystal's symmetry. For 107 bulk crystals with that warning, the HSE06 gaps were within 0.1 eV of VASP's. Its effect on the slabs is untested. "}, "run_times": ["structure search with the learned potential PET-MAD and D3 (60 atoms): 113 s on 16 vCPUs (AMD EPYC).", "r²SCAN+rVV10 potentials and edges of a bulk crystal in our DFT code (10 atoms): 6 s on 16 vCPUs (AMD EPYC).", "HSE06 band edges of a bulk crystal in our DFT code (10 atoms): 10 s on 16 vCPUs (AMD EPYC).", "r²SCAN+rVV10 relaxation of a slab in our DFT code, 3 runs (20 to 60 atoms): 48 to 238 s each on 16 vCPUs (AMD EPYC, Intel Xeon).", "r²SCAN+rVV10 single point of a slab in our DFT code, 3 runs (20 to 60 atoms): 28 to 108 s each on 16 vCPUs (AMD EPYC, Intel Xeon)."]}